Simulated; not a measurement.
{"property": "binding of a point defect to a dislocation", "host": "Pt", "host_structure": "fcc", "dislocation": "1/2⟨110⟩ edge dislocation", "burgers_vector": "1/2⟨110⟩, 2.77 Å long", "line": "⟨112⟩", "glide_plane": "{111}", "defect": "Bi in place of Pt", "series": ["Substitutes for Pt, and its vacancy, at the 1/2⟨110⟩ edge dislocation in Pt, by defect", "Bi in place of Pt at the dislocations of Pt, by dislocation", "Substitutional Bi at the 1/2⟨110⟩ edge dislocation in fcc elements, by host"], "definition": "The defect's energy in the perfect crystal less that at its best place found at the core, each over the same cell without it, so that a positive value means attraction. The defect is defined by the atoms added and removed, and may take any shape.", "cell": "A periodic cell of 744 atoms, 9.6 Å long along the line, has two straight dislocations of opposite sign. Each lies 25 Å from the nearest other, and the cell was strained to cancel its mean normal stresses across the line, which leaves shear stresses of up to 0.5 GPa. Like dislocations repeat every 43 Å on a glide plane, which makes a split or spread core narrower than a lone one. One dislocation takes the defect.", "method": "Plane-wave PAW DFT in our DFT code, at 0 K, with no vibrations or spin–orbit coupling. Every run has a cutoff of 330 eV (the middle of its fade, and below the program's default for many elements), with our DFT code's larger frozen core for Pt, and Gaussian smearing of 0.25 eV. PBEsol relaxed the structures, at its own lattice. The values in r²SCAN and RPBE are single points on those, scaled to each one's own volume. Each supercell's energy follows our DFT code's search for lower electronic states, magnetic ones included. The reference is a perfect supercell of 288 atoms with the same length along the line. Forces are under 0.02 eV/Å, with the atoms over 11 Å across the line from the defect held, on a 1×1×2 k-mesh that is shifted by a quarter step. Half-shifted meshes of 2×2×7 and 3×3×7 in the two cells, run from the same moments with no new search, change PBEsol's binding by -0.01 eV, which is added to each method's value. They also decide between places within 0.08 eV.", "search": "At the core the learned potential PET-MAD made 47 relaxations, from unlike sites and from random leaps. DFT relaxed 5 structures: the lowest of those and some sites picked for their strain or bonding. The perfect crystal was searched likewise, with 1 in DFT.", "known_errors": "This kind of calculation narrowly missed its check against measurements. r²SCAN gave 9 of 13 bindings within a factor of 1.5 (median error 18%), while H in Al, N in Fe, O in Ta and Ag in Al were 36 to 70% too weak. Differences between like cases had 13 of 16 signs right, but a median error of 53%, where 50% was allowed. That covers only the hosts Al, Fe, Ni, Cu, Ag, Ta and W. In a test with embedded-atom potentials, this cell bound a vacancy 16% more strongly in Al and 26% more strongly in Cu than a cell over twice as wide. In 5 DFT repeats, a line at least half as long again changed the binding by 0.015 eV (3%) on average. In 11 random cases, a search twice as wide and from another seed changed none by over 0.03 eV (3%). On nine bindings in Al, Cu, Mo and W, eight of them in smaller cells, r²SCAN in VASP differed by 0.012 eV (2%) on average, and by at most 0.035 eV (9%). On 27 in Al, Nb and Ta it differed by 0.029 eV (4%) on average, and most for Fe, whose moments differed too: by 0.12 eV (14%) in Ta, and by 0.23 eV in Nb, where our DFT code found no binding. In 58 tests of r²SCAN, PBEsol and RPBE on small cells, these settings gave forces within 0.5% of those at 600 eV with the default cores.", "binding_energy_eV": {"PBEsol": 1.27, "r²SCAN": 1.28, "RPBE": 1.19}, "agreement": "All find attraction. They span 0.09 eV, or 7% of their mean size.", "by_place": {"about": "PBEsol's binding at each unlike place that it relaxed, on the relaxations' mesh, plus the finer meshes' change of the best place's binding. So the other rows can be 0.1 eV off.", "columns": ["x from the core's middle (Å)", "y", "the clean site's volume (% over the crystal's)", "nearest atoms", "binding (eV)"], "rows": [[-0.5, 1.3, 8.3, "12 Pt at 2.71–3.32 Å", 1.27], [-1.9, 1.4, 8.2, "12 Pt at 2.72–3.34 Å", 1.2], [7.8, -12.2, -0.1, "12 Pt at 2.81–2.86 Å", 0.0, "between the dislocations"], [-3.1, -0.8, -1.6, "12 Pt at 2.67–3.29 Å", -0.09], [3.5, -0.9, -1.5, "11 Pt at 2.66–2.98 Å", -0.12]]}, "structures_in_PBEsol": {"about": "Of the main states. Atoms are given in Å from the guest, with z along the line, and at the core y normal to {111}. The crystal's nearest neighbours are 2.77 Å apart. A Löwdin charge depends on its basis, and suits only a comparison of the two places.", "clean_core": {"atoms_unlike_the_crystal's_by_common_neighbour_analysis_in_4.80_ang_of_line": {"hcp": 6, "other": 8}}, "at_the_core": {"ang_from_the_core's_middle": 1.4, "side": "away from the extra half-plane (stretched)", "clean_site's_Voronoi_volume_percent_over_the_crystal's": 8.3, "nearest_atoms": "12 Pt at 2.71–3.32 Å", "ang_off_its_site": 0.07, "host_atoms_that_moved_over_0.3_bonds": 0, "Lowdin_charge_e": 0.07, "moment_added_to_the_cell_muB": 0.0, "atoms": ["Bi 0.00 0.00 0.00", "Pt 0.02 -2.38 -1.29", "Pt 1.61 2.13 0.65", "Pt -1.64 2.15 0.61", "Pt -0.02 2.04 -1.90", "Pt -1.29 -2.38 1.16", "Pt -1.80 0.00 2.33", "Pt 1.70 -0.02 2.42", "Pt 1.33 -2.38 1.15", "Pt 1.80 -0.01 -2.57", "Pt -1.85 0.01 -2.60", "Pt 3.27 0.02 -0.16", "Pt -3.31 0.05 -0.21", "Pt -0.03 2.04 3.00", "Pt -2.58 -2.30 -1.23", "Pt 2.61 -2.33 -1.24"]}, "in_the_perfect_crystal": {"nearest_atoms": "12 Pt at 2.82–2.83 Å", "ang_off_its_site": 0.0, "host_atoms_that_moved_over_0.3_bonds": 0, "Lowdin_charge_e": 0.08, "moment_added_to_the_cell_muB": 0.0, "atoms": ["Bi 0.00 0.00 0.00", "Pt -1.42 0.00 2.44", "Pt -1.42 0.00 -2.44", "Pt 1.42 0.00 2.44", "Pt 1.42 0.00 -2.44", "Pt 1.41 -2.31 -0.81", "Pt -1.42 -2.31 -0.81", "Pt 2.83 0.00 0.00", "Pt -1.41 2.31 0.81", "Pt 1.41 2.31 0.81", "Pt -2.83 0.00 0.00", "Pt 0.00 -2.31 1.64", "Pt 0.00 2.31 -1.64", "Pt 0.00 -2.26 -3.19", "Pt 0.00 2.27 3.19", "Pt 2.77 -2.26 1.60", "Pt 2.77 2.27 -1.60", "Pt -2.77 2.27 -1.60", "Pt -2.78 -2.26 1.60"]}}, "run_times": ["PBEsol relaxation of the host alone in the dipole's cell, with a search for lower electronic states, in our DFT code (744 atoms): 290 s on one H100.", "a search of a defect's sites and shapes, with the learned potential PET-MAD, 2 runs (288 to 744 atoms): 145 to 348 s each on 16 vCPUs (AMD EPYC 9755).", "PBEsol relaxation of the defect in the dipole's cell, with a search for lower electronic states, in our DFT code, 5 runs (744 atoms): 229 to 261 s each on one H100.", "PBEsol single point of the host alone in the dipole's cell, on a finer mesh, in our DFT code (744 atoms): 273 s on one H100.", "PBEsol single point of the defect in the dipole's cell, on a finer mesh, in our DFT code, 2 runs (744 atoms): 159 to 170 s each on one H100.", "r²SCAN single point of the defect in the dipole's cell, with a search for lower electronic states, in our DFT code (744 atoms): 396 s on one H100.", "r²SCAN single point of the host alone in the dipole's cell, with a search for lower electronic states, in our DFT code (744 atoms): 395 s on one H100.", "RPBE single point of the defect in the dipole's cell, with a search for lower electronic states, in our DFT code (744 atoms): 216 s on one H100.", "RPBE single point of the host alone in the dipole's cell, with a search for lower electronic states, in our DFT code (744 atoms): 213 s on one H100.", "PBEsol relaxation of the host alone in the perfect supercell, with a search for lower electronic states, in our DFT code (288 atoms): 32 s on one H100.", "PBEsol relaxation of the defect in the perfect supercell, with a search for lower electronic states, in our DFT code (288 atoms): 44 s on one H100.", "PBEsol single point of the host alone in the perfect supercell, on a finer mesh, in our DFT code (288 atoms): 36 s on one H100.", "PBEsol single point of the defect in the perfect supercell, on a finer mesh, in our DFT code (288 atoms): 37 s on one H100.", "r²SCAN single point of the defect in the perfect supercell, with a search for lower electronic states, in our DFT code (288 atoms): 55 s on one H100.", "r²SCAN single point of the host alone in the perfect supercell, with a search for lower electronic states, in our DFT code (288 atoms): 52 s on one H100.", "RPBE single point of the defect in the perfect supercell, with a search for lower electronic states, in our DFT code (288 atoms): 30 s on one H100.", "RPBE single point of the host alone in the perfect supercell, with a search for lower electronic states, in our DFT code (288 atoms): 32 s on one H100."]}